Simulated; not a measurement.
{"series": "Local modes of Mg_Si–P_C in 4H-SiC, by charge", "what_changes": "the charge", "about": "These values are gathered from the members' own records, and the series may have further members that aren't given here. A pair of members is compared in the methods that have both. The methods disagree on it if two put it in opposite orders, each by more than any stated margin, and it's otherwise too close to tell if one is within that margin. Signs are counted likewise. A percentage is null where the mean size is within the margin. Agreement between methods doesn't show that they're right.", "quantities": [{"quantity": "the harmonic wavenumber of the highest local vibrational mode of the defect's light atoms and their neighbours, in cm⁻¹", "methods_and_checks": ["Plane-wave PAW DFT in VASP, by finite displacements, in cells of 64 to 224 sites. Each method relaxes the defect itself, on one fixed lattice. A mode counts as local only outside the host's phonon bands, so a defect with none may still vibrate faster than one whose mode lies in a gap between them. Another method's value is for the mode that is highest in r²SCAN, though it may not be that method's own highest. It's r²SCAN's value times their ratio, which may be from a smaller cell or fewer k-points. A small v is a vacancy. For modes of heavier atoms, r²SCAN passed a check against 45 measured lines in semiconductors, with none in an oxide. It found no mode for one. Its harmonic values of the rest were 2.0% off on average and 9% at worst, and its changes between defects in one host were 8% off, with the right sign in 269 of the 270 that were over 3%. HSE06 was about 2% off, and PBEsol and RPBE 3 to 4% too low."], "members": [{"member": "-1", "note": "In r²SCAN it lies 2% above the host's phonon bands, but so near them that the longest longitudinal optical waves, which the cell lacks, may reach it. It's mostly a motion of the atoms about the light ones.", "r²SCAN": 975.0, "HSE06": 980.0, "PBEsol": 959.0, "RPBE": 966.0}, {"member": "0", "note": "In r²SCAN it lies 1% above the host's phonon bands, but so near them that the longest longitudinal optical waves, which the cell lacks, may reach it. It's mostly a motion of the atoms about the light ones.", "r²SCAN": 970.0, "HSE06": 978.0, "PBEsol": 943.0, "RPBE": 950.0}, {"member": "+1", "note": "In r²SCAN it lies in the gap between the host's phonon bands, from 627 to 740 cm⁻¹. It's mostly a motion of the atoms about the light ones. Its spin is undecided.", "r²SCAN": 716.0, "HSE06": 734.0, "RPBE": 703.0}, {"member": "+2", "note": "In r²SCAN no such mode was found. Its spin is undecided."}], "agreement": {"margin": 10.0, "all methods": {"on_each_member's_sign": {"agree": 3, "disagree": 0}, "on_each_pair's_order": {"agree": 2, "disagree": 0, "too_close_to_tell": 1}}, "HSE06 against r²SCAN": {"on_each_member's_sign": {"agree": 3, "disagree": 0}, "on_each_pair's_order": {"agree": 2, "disagree": 0, "too_close_to_tell": 1}, "mean_difference": 10.3, "mean_absolute_difference_as_percent_of_the_mean_size": 1.2, "mean_absolute_difference_in_changes_between_members_as_percent_of_their_mean_size": 5.0}, "RPBE against r²SCAN": {"on_each_member's_sign": {"agree": 3, "disagree": 0}, "on_each_pair's_order": {"agree": 2, "disagree": 0, "too_close_to_tell": 1}, "mean_difference": -14.0, "mean_absolute_difference_as_percent_of_the_mean_size": 1.6, "mean_absolute_difference_in_changes_between_members_as_percent_of_their_mean_size": 4.2}, "PBEsol against r²SCAN": {"on_each_member's_sign": {"agree": 2, "disagree": 0}, "on_each_pair's_order": {"agree": 0, "disagree": 0, "too_close_to_tell": 1}, "mean_difference": -21.5, "mean_absolute_difference_as_percent_of_the_mean_size": 2.2, "mean_absolute_difference_in_changes_between_members_as_percent_of_their_mean_size": null}}}]}